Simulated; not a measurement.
{"series": "Pairs of Al on a site of Si with a defect on a site of N in β-Si3N4, at the charge 0", "what_changes": "the partner", "about": "These values are gathered from the members' own records, and the series may have further members that aren't given here. A pair of members is compared in the methods that have both. The methods disagree on it if two put it in opposite orders, each by more than any stated margin, and it's otherwise too close to tell if one is within that margin. Signs are counted likewise. A percentage is null where the mean size is within the margin. Agreement between methods doesn't show that they're right.", "quantities": [{"quantity": "the relaxation volume, in Å³", "methods_and_checks": ["Plane-wave PAW DFT, from supercells' stresses, with each method on its own lattice. Against measurements, and as a share of their mean size, HSE06 missed the volumes of 12 dopants in Si, Ge, GaAs and diamond by 20% on average, the pressure shifts of 16 levels in Si, Ge, GaAs and InP by 19%, and the traceless dipoles of 6 defects in Si and diamond by 26%, with every clear sign right. Most of those levels' shifts are largely the band's own. No other host was checked, and so no oxide or nitride."], "members": [{"member": "C on a site of N", "HSE06": 5.3, "DD-r²SCAN": 5.3, "r²SCAN": 5.6}, {"member": "O on a site of N", "HSE06": 2.7, "DD-r²SCAN": 2.5, "r²SCAN": 2.7}, {"member": "Si on a site of N", "note": "In the search this pair lay above its separated parts at every Fermi level, so it isn't bound, and would last only while they can't move.", "HSE06": 19.0, "DD-r²SCAN": 18.8, "r²SCAN": 19.2}, {"member": "a vacancy of N", "HSE06": -0.3, "DD-r²SCAN": -0.2, "r²SCAN": -0.1}], "agreement": {"margin": 0.7, "all methods": {"on_each_member's_sign": {"agree": 3, "disagree": 0, "too_close_to_tell": 1}, "on_each_pair's_order": {"agree": 6, "disagree": 0}}, "DD-r²SCAN against HSE06": {"on_each_member's_sign": {"agree": 3, "disagree": 0, "too_close_to_tell": 1}, "on_each_pair's_order": {"agree": 6, "disagree": 0}, "mean_difference": -0.075, "mean_absolute_difference_as_percent_of_the_mean_size": 1.8, "mean_absolute_difference_in_changes_between_members_as_percent_of_their_mean_size": 1.8}, "r²SCAN against HSE06": {"on_each_member's_sign": {"agree": 3, "disagree": 0, "too_close_to_tell": 1}, "on_each_pair's_order": {"agree": 6, "disagree": 0}, "mean_difference": 0.175, "mean_absolute_difference_as_percent_of_the_mean_size": 2.6, "mean_absolute_difference_in_changes_between_members_as_percent_of_their_mean_size": 1.5}}}]}